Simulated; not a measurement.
{"formula": "NiSc6Se5", "space_group": "C2/m", "property": "Bader charges", "method": {"name": "r²SCAN, with Bader's analysis of the density", "program": "our DFT code", "known_error": "In our tests on over 100 crystals, our DFT code's and VASP's mean charges of an element differed by 0.01 e in the median, and by about 0.3 e at most, in perchlorates, where our DFT code's match a calculation with all the electrons."}, "notes": ["A Bader charge is not an oxidation state: in a salt it's usually smaller, and in an alloy it also counts how the atoms share the space.", "Our own script averages the atoms' charges, and gives any maximum of the density on a bond between two like atoms of a non-metal or metalloid to those atoms.", "Electrons between the atoms, as in an electride, count as an atom's unless the density has a maximum there."], "structure": {"cell": {"a": 6.702, "b": 11.586, "c": 6.692, "beta": 109.55}, "sites": [["Ni", "2a", 0, 0, 0], ["Sc", "4i", 0.2244, 0, 0.7684], ["Sc", "8j", 0.2264, 0.1509, 0.229], ["Se", "2d", 0, 0.5, 0.5], ["Se", "4g", 0, 0.3342, 0], ["Se", "4h", 0, 0.1752, 0.5]], "relaxed_in": "r²SCAN", "starting_structure": "a guess, made by putting other elements into another crystal's structure, and relaxing or resizing it with learned potentials"}, "values": {"mean_charges_e": {"Ni": -2.43, "Sc": 1.6, "Se": -1.43}, "mean_basin_volumes_Å3": {"Ni": 27.3, "Sc": 11.5, "Se": 29.7}}, "ground_state": {"method": "r²SCAN", "program": "our DFT code", "energy_above_hull_meV_per_atom": 0, "magnetic_order": "none"}, "run_times": {"this_property": ["Our DFT code, r²SCAN single point with Bader charges (12 atoms, 448 k-points): 27 s on 16 vCPUs (AMD EPYC)."]}}